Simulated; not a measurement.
{"formula": "HfNAt", "space_group": "Pmmn", "property": "band gap", "method": {"name": "HSE06, without phonons or spin–orbit coupling, but for the values that name the coupling", "program": "dft", "known_error": "We have no test against measurement on compounds of Po or At, and in our tests on 56 of Tl, Pb or Bi, HSE06 without spin–orbit coupling missed the measured gap by 0.5 eV on average, and was usually too wide."}, "notes": ["The change that spin–orbit coupling makes to the gap is from HSE06 made self-consistent with it.", "In our tests on 16 gaps under 4 eV, HSE06 with the coupling was 0.2 eV narrower than measured on average, and it can be 1 eV narrower in an ionic crystal.", "Coordinates of k are in the reciprocal axes of the conventional cell.", "The remaining notes are on the crystal's structure and ground state.", "Rough estimates, from structures that learned potentials relaxed, put some other structures of this formula higher, and DFT didn't calculate them.", "Nearly all the compounds of At from which the hull is built are copies of like elements' compounds, so a missing competing phase is likelier than usual.", "Spin–orbit coupling, left out unless a result names it, is strong in At. In our r²SCAN tests it raised four astatides' formation energies by 0.2 eV per At atom, lowered KAtF₄'s by as much, and narrowed the astatides' gaps by up to 0.9 eV."], "values": {"band_gap_eV": 1.94, "gap_type": "direct", "valence_top_at": "Γ", "conduction_bottom_at": "Γ", "least_direct_gap_eV": 1.94, "band_gap_with_spin_orbit_eV": 1.43, "least_direct_gap_with_spin_orbit_eV": 1.43}, "structure": {"origin_choice": 2, "cell": {"a": 3.754, "b": 4.099, "c": 9.649}, "sites": [["Hf", "2a", 0.25, 0.25, 0.0847], ["N", "2b", 0.25, 0.75, 0.0249], ["At", "2b", 0.25, 0.75, 0.6689]], "relaxed_in": "r²SCAN+rVV10", "starting_structure": "a guess, made by putting other elements into another crystal's structure, with its cell estimated from like compounds, by learned potentials and a fit to DFT's volumes"}, "ground_state": {"method": "r²SCAN+rVV10", "program": "dft", "energy_above_hull_meV_per_atom": 0, "band_gap_eV": 1.45, "band_gap_with_spin_orbit_eV": 0.99, "magnetic_order": "none"}, "notes_on_the_results": {"notes": ["The conduction bands are as low at the zone-boundary point k = (0, 0, 0.5), to within 0.01 eV."]}, "run_times": {"this_property": ["HSE06 single point with band energies, 2 runs (6 atoms): 11 s (24 k-points, bands at 1 k-point) and 52 s (147 k-points, bands at 5 k-points) on 16 vCPUs.", "HSE06+SOC single point with band energies (6 atoms, 24 k-points, bands at 1 k-point): 2.1 min on 16 vCPUs (Intel Xeon).", "Together these used 51 vCPU-minutes."]}}